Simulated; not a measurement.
{"reaction": "BH3(C2H4) → BH3 + C2H4", "what": "Loss of C2H4 from (ethylene)trihydridoboron as a neutral molecule, in the gas", "ligands": {"C2H4": "ethylene"}, "about": "Each species is calculated as one uncharged molecule in vacuum, in its lowest form found, whatever its form in a real solid, liquid or vapour. Molecules are chosen to fill series, and some have never been made.", "series": ["Loss of C2H4 from MH3(C2H4) as a neutral molecule, in the gas", "Loss of L from BH3L as a neutral molecule, in the gas", "Loss of C2H4 from B(C2H4)Z3 as a neutral molecule, in the gas"], "method": {"program": "The DFT code, in Gaussian basis sets, with all electrons and scalar relativity (X2C).", "structures": "Shapes, conformers and spins were searched with the learned potential OrbMol-v2. The lowest few of each spin were then relaxed in PBE0-D3(BJ), which also gave the harmonic vibrations. That used x2c-TZVPPall on C and H, and the energies' basis on other atoms."}, "no_result": "No intact minimum of BH3(C2H4) was found: in PBE0-D3(BJ) it rearranged as it relaxed, with 1 C–H bond formed and 1 B–H bond broken.", "run_times": ["search over shapes, conformers and spins, with the learned potential OrbMol-v2, 3 runs (4 to 10 atoms): 13 to 70 s each on 4 vCPUs (AMD EPYC, Intel Xeon).", "PBE0-D3(BJ) relaxations and vibrations, in the DFT code, 3 runs (4 to 10 atoms): 7 to 40 s each on 4 vCPUs (AMD EPYC).", "single points in four functionals, with PBE0's charges and bond orders, in the DFT code, 2 runs (4 to 6 atoms): 12 to 17 s each on 4 vCPUs (AMD EPYC)."]}